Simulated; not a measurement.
{"formula": "Cu6NbVTe8", "space_group": "P-42m", "property": "Bader charges", "method": {"name": "r²SCAN+rVV10, with Bader's analysis of the density", "program": "our DFT code", "known_error": "In our tests on over 100 crystals, our DFT code's and VASP's mean charges of an element differed by 0.01 e in the median, and by about 0.3 e at most, in perchlorates, where our DFT code's match a calculation with all the electrons."}, "notes": ["A Bader charge is not an oxidation state: in a salt it's usually smaller, and in an alloy it also counts how the atoms share the space.", "Our own script averages the atoms' charges, and gives any maximum of the density on a bond between two like atoms of a non-metal or metalloid to those atoms.", "The values leave out spin–orbit coupling.", "The remaining notes are on the crystal's structure and ground state.", "r²SCAN+rVV10 puts Cu's and Ag's filled d levels too high, so such a compound's gap is typically 0.6 to 1.1 eV too narrow, and can close."], "structure": {"cell": {"a": 5.877, "c": 11.739}, "sites": [["Cu", "2e", 0.5, 0, 0], ["Cu", "2f", 0.5, 0, 0.5], ["Cu", "2g", 0, 0, 0.2506], ["Nb", "1a", 0, 0, 0], ["V", "1c", 0, 0, 0.5], ["Te", "4n", 0.252, 0.252, 0.3745], ["Te", "4n", 0.2606, 0.2606, 0.8691]], "relaxed_in": "r²SCAN+rVV10", "starting_structure": "a guess, made by putting other elements into another crystal's structure, and relaxing or resizing it with learned potentials"}, "values": {"mean_charges_e": {"Cu": 0.13, "Nb": 1.29, "V": 1.16, "Te": -0.41}, "mean_basin_volumes_Å3": {"Cu": 15.9, "Nb": 15.8, "V": 11.7, "Te": 35.4}}, "ground_state": {"method": "r²SCAN+rVV10", "program": "our DFT code", "energy_above_hull_meV_per_atom": 0, "magnetic_order": "none"}, "run_times": {"this_property": ["Our DFT code, r²SCAN+rVV10 single point with Bader charges (16 atoms, 100 k-points): 81 s on 4 vCPUs (AMD EPYC)."]}}